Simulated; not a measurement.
{"series": "Wet etching by HF₂⁻, with 3 further water molecules: Si(OH)₂ in a ring of NH and SiH₂", "what_changes": "the ring's size", "about": "These values are gathered from the members' own records, and the series may have further members that aren't given here. A pair of members is compared in the methods that have both. The methods disagree on it if two put it in opposite orders, each by more than any stated margin, and it's otherwise too close to tell if one is within that margin. Signs are counted likewise. A percentage is null where the mean size is within the margin. Agreement between methods doesn't show that they're right.", "quantities": [{"quantity": "the free-energy barrier at 25 °C, in kJ/mol, as the largest rise from the separate reactants, their complex or an intermediate", "methods_and_checks": ["Each cluster is a free molecule, whose name gives the bond that breaks after a dash, or as atoms 1 and 2 of its SMILES, and one step's rate isn't a film's etch rate. The functionals' values are def2-TZVPD single points by PySCF 2.15.1, in SMD water unless another continuum is named, on B3LYP-D4's structures, which a learned potential proposed, and with B3LYP-D4's vibrations. Any CCSD(T) is Psi4 1.11's DLPNO, with MP2's correction to the basis limit and ωB97M-V's solvation. The separate reactants are the cluster alone, and the etchant with its waters, each at 1 mol/L but for water, which is pure. Every method's barrier is along the path whose top is the lowest found by ωB97M-V, though it may start from a minimum beside that path, and every method's highest free energy is on that same path, which needn't be the lowest by the other methods. These calculations missed their check against measurements. ωB97M-V's barriers are 13 kJ/mol (17%) off on average for molecules in water, and order 49 of 53 clearly different pairs rightly, but its differences are about as far off as the measured ones are large. Against films' etch rates it's 27 kJ/mol (30%) off for Si, Ge and their compounds, and 44 (54%) too low for metals' oxides. It orders only 24 of 35 clear pairs of films rightly, and wrongly makes nitride faster than silica in dilute HF, and Ge slower than Si in H₂O₂."], "members": [{"member": "Si(OH)₂–NH in the ring Si(OH)₂NH(SiH₂NH)", "note": "Associative.", "ωB97M-V": 49.0, "PBE0-D3(BJ)": 50.4, "r²SCAN-D4": 38.2, "LC-ωPBE-D3(BJ)": 53.9, "CCSD(T)": 59.9, "ωB97M-V in C-PCM": 54.5}, {"member": "Si(OH)₂–NH in the ring Si(OH)₂NH(SiH₂NH)₂", "note": "Associative.", "ωB97M-V": 67.3, "PBE0-D3(BJ)": 71.0, "r²SCAN-D4": 57.7, "LC-ωPBE-D3(BJ)": 73.3, "ωB97M-V in C-PCM": 71.3}, {"member": "Si(OH)₂–NH in the ring Si(OH)₂NH(SiH₂NH)₃", "note": "Associative.", "ωB97M-V": 64.0, "PBE0-D3(BJ)": 61.5, "r²SCAN-D4": 45.8, "LC-ωPBE-D3(BJ)": 68.9, "ωB97M-V in C-PCM": 51.7}], "agreement": {"margin": 4.0, "all methods": {"on_each_member's_sign": {"agree": 3, "disagree": 0}, "on_each_pair's_order": {"agree": 1, "disagree": 0, "too_close_to_tell": 2}}, "PBE0-D3(BJ) against ωB97M-V": {"on_each_member's_sign": {"agree": 3, "disagree": 0}, "on_each_pair's_order": {"agree": 2, "disagree": 0, "too_close_to_tell": 1}, "mean_difference": 0.867, "mean_absolute_difference_as_percent_of_the_mean_size": 4.2, "mean_absolute_difference_in_changes_between_members_as_percent_of_their_mean_size": 33.9}, "r²SCAN-D4 against ωB97M-V": {"on_each_member's_sign": {"agree": 3, "disagree": 0}, "on_each_pair's_order": {"agree": 2, "disagree": 0, "too_close_to_tell": 1}, "mean_difference": -12.9, "mean_absolute_difference_as_percent_of_the_mean_size": 21.4, "mean_absolute_difference_in_changes_between_members_as_percent_of_their_mean_size": 47.0}, "LC-ωPBE-D3(BJ) against ωB97M-V": {"on_each_member's_sign": {"agree": 3, "disagree": 0}, "on_each_pair's_order": {"agree": 2, "disagree": 0, "too_close_to_tell": 1}, "mean_difference": 5.27, "mean_absolute_difference_as_percent_of_the_mean_size": 8.8, "mean_absolute_difference_in_changes_between_members_as_percent_of_their_mean_size": 6.0}, "ωB97M-V in C-PCM against ωB97M-V": {"on_each_member's_sign": {"agree": 3, "disagree": 0}, "on_each_pair's_order": {"agree": 1, "disagree": 0, "too_close_to_tell": 2}, "mean_difference": -0.933, "mean_absolute_difference_as_percent_of_the_mean_size": 12.1, "mean_absolute_difference_in_changes_between_members_as_percent_of_their_mean_size": 97.3}}}, {"quantity": "the path's highest free energy above the separate reactants at 25 °C, in kJ/mol", "methods_and_checks": ["Each cluster is a free molecule, whose name gives the bond that breaks after a dash, or as atoms 1 and 2 of its SMILES, and one step's rate isn't a film's etch rate. The functionals' values are def2-TZVPD single points by PySCF 2.15.1, in SMD water unless another continuum is named, on B3LYP-D4's structures, which a learned potential proposed, and with B3LYP-D4's vibrations. Any CCSD(T) is Psi4 1.11's DLPNO, with MP2's correction to the basis limit and ωB97M-V's solvation. The separate reactants are the cluster alone, and the etchant with its waters, each at 1 mol/L but for water, which is pure. Every method's barrier is along the path whose top is the lowest found by ωB97M-V, though it may start from a minimum beside that path, and every method's highest free energy is on that same path, which needn't be the lowest by the other methods. These calculations missed their check against measurements. ωB97M-V's barriers are 13 kJ/mol (17%) off on average for molecules in water, and order 49 of 53 clearly different pairs rightly, but its differences are about as far off as the measured ones are large. Against films' etch rates it's 27 kJ/mol (30%) off for Si, Ge and their compounds, and 44 (54%) too low for metals' oxides. It orders only 24 of 35 clear pairs of films rightly, and wrongly makes nitride faster than silica in dilute HF, and Ge slower than Si in H₂O₂."], "members": [{"member": "Si(OH)₂–NH in the ring Si(OH)₂NH(SiH₂NH)", "ωB97M-V": 49.0, "PBE0-D3(BJ)": 50.4, "r²SCAN-D4": 38.2, "LC-ωPBE-D3(BJ)": 53.9, "CCSD(T)": 59.9, "ωB97M-V in C-PCM": 54.5}, {"member": "Si(OH)₂–NH in the ring Si(OH)₂NH(SiH₂NH)₂", "ωB97M-V": 67.3, "PBE0-D3(BJ)": 71.0, "r²SCAN-D4": 57.7, "LC-ωPBE-D3(BJ)": 73.3, "ωB97M-V in C-PCM": 71.3}, {"member": "Si(OH)₂–NH in the ring Si(OH)₂NH(SiH₂NH)₃", "ωB97M-V": 64.0, "PBE0-D3(BJ)": 61.5, "r²SCAN-D4": 45.8, "LC-ωPBE-D3(BJ)": 68.9, "ωB97M-V in C-PCM": 51.7}], "agreement": {"margin": 4.0, "all methods": {"on_each_member's_sign": {"agree": 3, "disagree": 0}, "on_each_pair's_order": {"agree": 1, "disagree": 0, "too_close_to_tell": 2}}, "PBE0-D3(BJ) against ωB97M-V": {"on_each_member's_sign": {"agree": 3, "disagree": 0}, "on_each_pair's_order": {"agree": 2, "disagree": 0, "too_close_to_tell": 1}, "mean_difference": 0.867, "mean_absolute_difference_as_percent_of_the_mean_size": 4.2, "mean_absolute_difference_in_changes_between_members_as_percent_of_their_mean_size": 33.9}, "r²SCAN-D4 against ωB97M-V": {"on_each_member's_sign": {"agree": 3, "disagree": 0}, "on_each_pair's_order": {"agree": 2, "disagree": 0, "too_close_to_tell": 1}, "mean_difference": -12.9, "mean_absolute_difference_as_percent_of_the_mean_size": 21.4, "mean_absolute_difference_in_changes_between_members_as_percent_of_their_mean_size": 47.0}, "LC-ωPBE-D3(BJ) against ωB97M-V": {"on_each_member's_sign": {"agree": 3, "disagree": 0}, "on_each_pair's_order": {"agree": 2, "disagree": 0, "too_close_to_tell": 1}, "mean_difference": 5.27, "mean_absolute_difference_as_percent_of_the_mean_size": 8.8, "mean_absolute_difference_in_changes_between_members_as_percent_of_their_mean_size": 6.0}, "ωB97M-V in C-PCM against ωB97M-V": {"on_each_member's_sign": {"agree": 3, "disagree": 0}, "on_each_pair's_order": {"agree": 1, "disagree": 0, "too_close_to_tell": 2}, "mean_difference": -0.933, "mean_absolute_difference_as_percent_of_the_mean_size": 12.1, "mean_absolute_difference_in_changes_between_members_as_percent_of_their_mean_size": 97.3}}}]}